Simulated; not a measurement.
{"subject": "Segregation of N to the Σ3 (111)[1-10] symmetric tilt boundary of Ir (fcc)", "series": ["Guests at the Σ3 (111)[1-10] symmetric tilt boundary of Ir (fcc), in which the guest changes", "N at the grain boundaries of Ir (fcc), in which the boundary changes", "N at the Σ3 (111)[1-10] symmetric tilt boundary of fcc metals, in which the host changes"], "method": "Plane-wave PAW r²SCAN, at a cutoff of 570 eV, with no spin–orbit coupling, zero-point energy or entropy. The periodic cell has 144 sites and one guest for every 0.77 nm² of the boundary, 9.4 Å from its images. Its size is fixed, and its second boundary, whose atoms are held, is 13.3 Å away. The learned potential PET-MAD proposed forms at the boundary from 33 starts. r²SCAN relaxed 6 of those forms, mostly the likeliest to be lowest. The perfect crystal, in a cell of 108 sites, was searched likewise. The starts had the guest both on sites and in holes, and an atom that it replaces goes to the perfect crystal. A guest beside a vacancy wasn't tried, and a large one may lie lower there. Relaxations ran to 0.015 eV/Å, looser than the program's default, on 6 k-points with a Gaussian smearing of 0.25 eV. Each energy is a single point on 30 k-points, at a smearing of 0.15 eV, with a search for lower electronic states, extrapolated to no smearing. In those the program solves a few k-points and interpolates to the rest, which isn't its default, and the search's trials take a coarser mesh. The other cells' meshes are about as dense. The other methods are such single points on r²SCAN's lowest structures, scaled to their own volume of Ir: PBEsol (480 eV, lengths × 0.9959) and RPBE (480 eV, lengths × 1.011). Neighbours are an element's atoms up to 1.25 times as far as its nearest. A segregation energy is a form's energy less that of the guest's lowest form in the perfect crystal, so a negative one means that the boundary binds it. Whether the guest would dissolve or precipitate isn't tested.", "known_errors": "In our tests on 14 cases in metals, twice the area moved the lowest segregation energy by 0.04 eV on average (6% of the mean size, and at most 0.20 eV), and the change in the work of separation by 0.05 eV on average (5% of the mean size, and at most 0.39 eV). Harder searches on other potentials found a form over 0.05 eV lower, in the bulk or at the boundary, in none of 40 random cases, and on the faces in 1 of 40.", "lab_check": "This sort missed its lab check, of segregation energies in metals. Differences between guests' enthalpies in one metal were off by 0.43 eV, or 139% of their measured size. The median of three of our higher-energy boundaries stood for a polycrystal. Ours is the lowest site's energy at 0 K, while a measurement is made hot, and averages over many sites.", "clean_boundary": {"method": "r²SCAN", "crystal": "fcc", "sigma": 3, "disorientation_deg": 60.0, "excess_volume_A": 0.0, "work_of_separation_J_m2": 4.87, "roomiest_hole_radius_A": 1.93, "roomiest_hole_radius_in_the_bulk_A": 1.92, "repeat_in_coincidence_cells": 1, "found_by": "A search of 3,887 trials on interatomic potentials, ranked by the learned PET-MAD, varied the grains' slide, the boundary's number of atoms and its repeat, at the crystal's composition. r²SCAN relaxed the lowest candidates, and this is the lowest of those that ended soundly, or the simplest that ties with it."}, "in_the_perfect_crystal": [{"form": "interstitial", "r²SCAN": {"nearest_site_of_the_clean_cell_A": 1.66, "guest_to_neighbours_A": {"Ir": [1.9, 1.9, 1.9, 1.9]}, "guest_Voronoi_volume_A3": 10.3, "largest_move_of_the_host_A": 0.24, "guest_Bader_charge_e": -0.93}}, {"form": "in place of Ir", "r²SCAN": {"site_without_the_guest": {"neighbours": "12 Ir at a mean 2.72 Å", "Voronoi_volume_A3": 14.2}, "guest_off_that_site_A": 1.07, "guest_to_neighbours_A": {"Ir": [1.96, 1.96, 1.96]}, "guest_Voronoi_volume_A3": 13.2, "largest_move_of_the_host_A": 0.06, "guest_Bader_charge_e": -0.76, "above_the_lowest_eV": 0.93}}], "at_the_boundary": [{"form": "interstitial, 1.6 Å from the plane", "such_places_per_nm2": 31.24, "r²SCAN": {"nearest_site_of_the_clean_cell_A": 1.64, "guest_to_neighbours_A": {"Ir": [1.9, 1.91, 1.91, 1.91]}, "guest_Voronoi_volume_A3": 10.3, "largest_move_of_the_host_A": 0.27, "guest_Bader_charge_e": -0.93, "segregation_energy_eV": -0.08}}, {"form": "interstitial, 2.8 Å from the plane", "such_places_per_nm2": 31.24, "r²SCAN": {"nearest_site_of_the_clean_cell_A": 1.64, "guest_to_neighbours_A": {"Ir": [1.9, 1.91, 1.91, 1.91]}, "guest_Voronoi_volume_A3": 10.3, "largest_move_of_the_host_A": 0.26, "guest_Bader_charge_e": -0.93, "segregation_energy_eV": -0.02}}, {"form": "interstitial, 0.6 Å from the plane", "such_places_per_nm2": 31.24, "r²SCAN": {"nearest_site_of_the_clean_cell_A": 1.59, "guest_to_neighbours_A": {"Ir": [1.88, 1.91, 1.91, 1.91]}, "guest_Voronoi_volume_A3": 10.0, "largest_move_of_the_host_A": 0.29, "guest_Bader_charge_e": -0.91, "segregation_energy_eV": 0.18}}, {"form": "in place of Ir, 0.4 Å from the plane", "such_places_per_nm2": 15.62, "r²SCAN": {"site_without_the_guest": {"neighbours": "12 Ir at a mean 2.73 Å", "Voronoi_volume_A3": 14.3}, "guest_off_that_site_A": 1.04, "guest_to_neighbours_A": {"Ir": [1.96, 1.96, 1.97]}, "guest_Voronoi_volume_A3": 13.1, "largest_move_of_the_host_A": 0.07, "guest_Bader_charge_e": -0.76, "segregation_energy_eV": 0.73}}, {"form": "in place of Ir, 1.9 Å from the plane", "such_places_per_nm2": 31.24, "r²SCAN": {"site_without_the_guest": {"neighbours": "12 Ir at a mean 2.72 Å", "Voronoi_volume_A3": 14.2}, "guest_off_that_site_A": 1.07, "guest_to_neighbours_A": {"Ir": [1.95, 1.96, 1.97]}, "guest_Voronoi_volume_A3": 13.1, "largest_move_of_the_host_A": 0.06, "guest_Bader_charge_e": -0.76, "segregation_energy_eV": 0.79}}, {"form": "interstitial, 1.0 Å from the plane", "such_places_per_nm2": 31.24, "r²SCAN": {"nearest_site_of_the_clean_cell_A": 1.86, "guest_to_neighbours_A": {"Ir": [2.01, 2.02, 2.02, 2.09, 2.09, 2.1]}, "guest_Voronoi_volume_A3": 8.7, "largest_move_of_the_host_A": 0.15, "guest_Bader_charge_e": -1.02, "segregation_energy_eV": 1.15}}], "lowest_form": {"segregation_energy_eV": {"r²SCAN": -0.08, "PBEsol": -0.08, "RPBE": -0.07}, "agreement": "The methods agree on the sign. In r²SCAN, PBEsol and RPBE the boundary binds the guest. They span 0.01 eV, or 12% of the largest."}, "cohesion": {"method": "The cell is parted at the weakest cut that was found for the clean boundary (others may be as weak) by 13 Å of vacuum, with a dipole correction, and relaxed. The change in the work of separation is the guest's energy on the faces less that in its lowest form at the boundary (Rice and Wang's measure), so a positive one strengthens it and a negative one embrittles it. This is ideal brittle parting, with no plasticity, and it matters only as far as the guest gathers there. r²SCAN relaxed 2 of the potential's forms on the faces.", "lab_check": "This sort passed its lab check, of the sign of a guest's effect on cohesion in metals. Most of those measurements are loose, and the size of the change is unchecked.", "with_the_guest_in_its_lowest_form_on_or_just_under_either_face": {"form": "added, 1.1 Å beyond the outermost plane of a face", "r²SCAN": {"guest_to_neighbours_A": {"Ir": [1.94, 1.94, 1.95]}, "largest_move_of_the_host_A": 0.1, "guest_Bader_charge_e": -0.79, "change_in_work_function_eV": 0.05, "segregation_energy_eV": -3.07}, "change_in_work_of_separation_eV_per_guest": {"r²SCAN": -2.99, "PBEsol": -3.16, "RPBE": -2.99}, "at_this_coverage": {"r²SCAN": {"J_m2": -0.62, "percent_of_the_clean_work": -12.8}}, "agreement": "The methods agree on the sign. In r²SCAN, PBEsol and RPBE it lowers the work of separation of the boundary. They span 0.17 eV, or 5% of the largest."}, "with_the_guest_left_where_that_cut_finds_it": {"form": "added, 1.2 Å beyond the outermost plane of a face", "r²SCAN": {"guest_to_neighbours_A": {"Ir": [1.95, 1.95, 1.95]}, "largest_move_of_the_host_A": 0.12, "guest_Bader_charge_e": -0.79, "change_in_work_function_eV": 0.08, "segregation_energy_eV": -2.95}, "change_in_work_of_separation_eV_per_guest": {"r²SCAN": -2.86, "PBEsol": -3.02, "RPBE": -2.86}, "at_this_coverage": {"r²SCAN": {"J_m2": -0.6, "percent_of_the_clean_work": -12.2}}, "agreement": "The methods agree on the sign. In r²SCAN, PBEsol and RPBE it lowers the work of this parting, which isn't the easiest. They span 0.16 eV, or 5% of the largest."}}, "structure": {"about": "The lowest form at the boundary, relaxed in r²SCAN, in Å, from the guest outwards. The boundary is normal to z.", "cell": [[8.156, -4.709, 0.0], [8.156, 4.709, 0.0], [0.0, 0.0, 26.646]], "atoms": "N 0.00 0.00 0.00; Ir -1.55 0.89 -0.67; Ir 1.55 0.89 -0.66; Ir 0.00 -1.79 -0.66; Ir 0.00 0.00 1.91; Ir -2.72 0.00 1.66; Ir -1.36 2.35 1.66; Ir 1.36 2.35 1.66; Ir -1.36 -2.36 1.66; Ir 2.72 0.00 1.66; Ir 1.36 -2.36 1.66; Ir -2.72 -1.57 -0.59; Ir 0.00 3.14 -0.59; Ir 2.72 -1.57 -0.59; Ir -1.36 -0.79 -2.82; Ir 0.00 1.57 -2.82; Ir 1.36 -0.79 -2.82; Ir -4.12 0.79 -0.59; Ir 4.12 0.79 -0.59; Ir -1.39 0.80 3.94; Ir 0.00 -1.61 3.94; Ir 1.39 0.80 3.94; Ir -2.74 1.58 -2.85; Ir 0.00 -3.17 -2.85; Ir 2.75 1.58 -2.85; Ir -4.07 -2.35 1.65; Ir 0.00 4.70 1.65; Ir 4.08 -2.35 1.65; Ir 0.00 3.14 3.89; Ir -2.72 -1.57 3.89; Ir 2.72 -1.57 3.89; Ir -1.36 3.92 -2.81; Ir -4.07 -0.78 -2.81; Ir -2.71 -3.14 -2.81; Ir 1.36 3.92 -2.81; Ir 2.72 -3.14 -2.81; Ir 4.07 -0.78 -2.81; Ir 0.00 0.00 -5.03; Ir -5.41 -1.54 -0.59; Ir 5.42 -1.54 -0.59; Ir -5.43 0.00 1.65; Ir 5.44 0.00 1.65; Ir -4.08 0.78 3.89; Ir 4.08 0.78 3.89; Ir -2.72 0.00 -5.04; Ir -1.36 2.36 -5.04; Ir -1.36 -2.36 -5.04; Ir 1.36 2.36 -5.04; Ir 1.36 -2.36 -5.04; Ir 2.72 0.00 -5.04; Ir 0.00 1.57 6.11; Ir -1.36 -0.79 6.11; Ir 1.37 -0.79 6.11; Ir -6.78 0.75 -0.59; Ir 6.78 0.75 -0.59; Ir -5.44 -1.57 3.89; Ir 5.44 -1.57 3.89; Ir -2.73 1.58 6.12; Ir 0.00 -3.15 6.12; Ir 2.73 1.58 6.12; Ir -4.07 -2.35 -5.05; Ir 0.00 4.70 -5.05; Ir 4.07 -2.35 -5.05; Ir -4.08 -0.79 6.10; Ir 4.08 -0.79 6.10; Ir -5.44 0.00 -5.03; Ir 5.44 0.00 -5.03; Ir -1.36 0.78 -7.25; Ir 0.00 -1.57 -7.25; Ir 1.36 0.78 -7.25; Ir -6.79 0.78 3.89; Ir 6.79 0.78 3.89; Ir -2.71 -1.57 -7.26; Ir 0.00 3.13 -7.26; Ir 2.71 -1.57 -7.26; Ir -5.43 1.57 6.10; Ir 5.44 1.57 6.10; Ir 0.00 0.00 8.32; Ir -4.08 0.78 -7.25; Ir -2.72 3.14 -7.25; Ir -1.36 -3.92 -7.25; Ir 2.72 3.14 -7.25; Ir 1.36 -3.92 -7.25; Ir 4.08 0.78 -7.25; Ir -1.36 2.35 8.32; Ir -2.72 0.00 8.32; Ir -1.36 -2.36 8.32; Ir 1.36 2.35 8.32; Ir 1.36 -2.36 8.32; Ir 2.72 0.00 8.32; Ir -6.80 -0.78 6.10; Ir 6.80 -0.78 6.10; Ir -4.07 -2.35 8.33; Ir 0.00 4.70 8.33; Ir 4.08 -2.35 8.33; Ir -1.36 -0.79 -9.46; Ir 0.00 1.57 -9.46; Ir 1.36 -0.79 -9.46; Ir -5.44 0.00 8.32; Ir 5.44 0.00 8.32; Ir -2.72 1.57 -9.46; Ir 0.00 -3.14 -9.46; Ir 2.72 1.57 -9.46; Ir -4.08 -0.79 -9.46; Ir -1.36 3.92 -9.46; Ir -2.72 -3.14 -9.46; Ir 4.08 -0.79 -9.46; Ir -1.36 0.78 10.54; Ir 0.00 -1.57 10.54; Ir 1.36 0.78 10.54; Ir -2.72 -1.57 10.54; Ir 0.00 3.14 10.54; Ir 2.72 -1.57 10.54; Ir -5.44 1.57 -9.46; Ir -4.08 0.78 10.54; Ir -2.72 3.14 10.54; Ir 4.08 0.78 10.54; Ir -6.79 -0.79 -9.46; Ir 0.00 0.00 -11.68; Ir -5.44 -1.57 10.54; Ir -2.72 0.00 -11.68; Ir -1.36 2.35 -11.68; Ir -1.36 -2.35 -11.68; Ir 1.36 2.35 -11.68; Ir 1.36 -2.35 -11.68; Ir 2.72 0.00 -11.68; Ir -6.80 0.78 10.54; Ir 6.80 0.78 10.54; Ir -4.08 2.35 -11.68; Ir -4.08 -2.35 -11.68; Ir 1.36 -0.78 12.74; Ir -1.36 -0.78 12.74; Ir 0.00 1.57 12.74; Ir -5.44 0.00 -11.68; Ir 5.44 0.00 -11.68; Ir -2.72 1.57 12.74; Ir 0.00 -3.14 12.74; Ir 2.72 1.57 12.74; Ir 4.08 -0.78 12.74; Ir 2.72 -3.14 12.74; Ir -4.08 -0.78 12.74; Ir -1.36 3.92 12.74; Ir -2.72 -3.14 12.74; Ir 1.36 3.92 12.74; Ir -8.16 0.00 -11.68"}, "run_times": ["relaxations with the learned potential PET-MAD, which propose the guest's sites, 3 runs (108 to 144 atoms): 73 to 276 s each on 16 vCPUs (AMD EPYC).", "r²SCAN relaxation, 3 runs (108 to 109 atoms): 135 to 290 s each on 8 vCPUs (AMD EPYC).", "r²SCAN single point, with a search for lower electronic states, in the DFT code, 2 runs (108 to 144 atoms): 302 to 1,746 s each on 16 vCPUs (AMD EPYC).", "r²SCAN single point, with a search for lower electronic states, in the DFT code, 10 runs (109 to 145 atoms): 39 to 116 s each on one H200.", "r²SCAN single point, with a search for lower electronic states, in the DFT code (108 atoms): 45 s on one H100.", "PBEsol stresses of the perfect crystal, for its lattice, in the DFT code (1 atoms): 5 s on 16 vCPUs (AMD EPYC).", "PBEsol single point, with a search for lower electronic states, in the DFT code (109 atoms): 26 s on one H100.", "PBEsol single point, with a search for lower electronic states, in the DFT code, 5 runs (108 to 145 atoms): 21 to 49 s each on one H200.", "RPBE stresses of the perfect crystal, for its lattice, in the DFT code (1 atoms): 5 s on 16 vCPUs (AMD EPYC).", "RPBE single point, with a search for lower electronic states, in the DFT code, 7 runs (108 to 145 atoms): 22 to 56 s each on one H200.", "r²SCAN relaxation, 2 runs (144 atoms): 202 to 331 s each on 16 vCPUs (AMD EPYC).", "r²SCAN relaxation, 10 runs (144 to 145 atoms): 13 to 23 s each on one H200.", "PBEsol single point, with a search for lower electronic states, in the DFT code (145 atoms): 981 s on 16 vCPUs (AMD EPYC)."]}